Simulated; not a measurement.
{"material": "amorphous Si₆₈Al₂₁Ta₁₁ oxide", "family": "silicate, aluminate and oxynitride glasses", "design": {"Al": 21, "Mg": 0, "Sr": 0, "La": 0, "Y": 0, "Sc": 0, "Ta": 11, "Ti": 0, "nitrogen": 0}, "nominal_atomic_percent": {"Si": 23.05, "Al": 7.12, "Ta": 3.73, "O": 66.1}, "method": "One small cell of this glass, which a learned potential quenched from the melt. r²SCAN in the DFT code relaxed the atoms without spin, in a cell whose volume the potential had set, and HSE06 was run on the result. A gap lies between a cell's highest filled and lowest empty levels at Γ, so tail and defect states count. The formation energy is from the elements' crystals and O₂ and N₂ molecules, with no correction. The quench is many orders of magnitude faster than any real melt's, and the glass has no hydrogen or pores, so a deposited film may be denser or lighter. This composition may crystallise or unmix when it is really melted.", "check_against_measurements": "None of these values has been checked against measurements.", "atoms_in_the_cell": {"Al": 5, "O": 51, "Si": 18, "Ta": 3}, "shows_crystalline_order": false, "formation_energy_ev_per_atom": -2.916, "r2scan_gap_ev": 3.551, "hse06_gap_ev": 4.756, "relaxation": {"converged": true, "steps": 8, "energy_change_ev": -0.131, "largest_force_left_ev_per_angstrom": 0.043}, "structure_from_the_learned_potential": {"cubic_cell_side_angstrom": 10.546, "positions_angstrom": {"Al": [[10.477, 2.738, 5.117], [5.182, 8.615, 9.335], [0.304, 6.227, 4.541], [10.244, 7.28, 1.201], [7.96, 3.494, 1.71]], "O": [[10.207, 6.973, 8.261], [2.233, 6.773, 8.583], [6.288, 5.754, 5.281], [6.605, 4.404, 2.16], [8.134, 7.757, 9.82], [0.213, 1.393, 4.06], [8.871, 9.324, 7.85], [2.875, 8.601, 6.637], [6.336, 9.386, 8.317], [3.767, 9.685, 1.709], [7.387, 0.742, 6.723], [9.289, 6.644, 5.112], [2.838, 0.519, 6.882], [7.436, 8.855, 5.257], [10.068, 0.593, 10.224], [3.536, 4.747, 9.406], [8.539, 7.537, 1.698], [0.28, 8.708, 0.345], [7.283, 0.886, 4.228], [0.384, 6.122, 0.089], [3.027, 1.662, 2.101], [5.953, 8.416, 0.556], [2.77, 2.565, 8.311], [6.265, 2.948, 5.727], [2.002, 0.228, 0.134], [1.987, 3.077, 0.139], [1.042, 2.515, 6.385], [1.72, 3.998, 2.452], [4.5, 4.524, 3.863], [0.967, 4.547, 8.69], [4.094, 5.399, 6.952], [0.256, 6.28, 2.703], [7.991, 9.983, 0.856], [3.585, 2.87, 5.834], [1.159, 9.43, 4.84], [9.307, 9.781, 3.638], [4.12, 4.002, 1.426], [1.17, 9.743, 8.51], [4.918, 6.528, 2.254], [8.075, 2.02, 0.926], [3.747, 9.507, 8.973], [0.148, 4.415, 4.353], [1.767, 6.904, 5.005], [3.716, 8.448, 4.068], [7.778, 6.916, 7.469], [6.491, 9.222, 3.041], [4.895, 6.967, 8.932], [8.811, 2.702, 5.534], [1.243, 10.188, 2.487], [7.744, 0.862, 9.194], [9.53, 4.061, 1.962]], "Si": [[0.312, 10.374, 3.803], [3.708, 6.045, 8.435], [2.511, 2.087, 6.797], [2.272, 3.736, 9.26], [7.476, 1.847, 5.568], [7.635, 8.412, 0.676], [2.751, 3.163, 1.542], [8.823, 7.781, 8.383], [2.395, 8.371, 5.126], [7.554, 10.343, 8.0], [0.802, 6.142, 9.087], [0.272, 4.6, 2.685], [7.709, 9.88, 3.993], [8.504, 0.753, 0.061], [2.5, 0.19, 1.643], [5.079, 4.878, 2.378], [0.709, 10.019, 10.06], [2.671, 9.728, 7.814]], "Ta": [[4.889, 4.243, 5.646], [7.587, 7.015, 5.645], [4.873, 8.417, 2.515]]}}, "structure_relaxed_by_dft": {"cubic_cell_side_angstrom": 10.546, "positions_angstrom": {"Al": [[10.45, 2.741, 5.106], [5.201, 8.611, 9.323], [0.27, 6.232, 4.522], [10.221, 7.281, 1.164], [7.961, 3.495, 1.69]], "O": [[10.258, 6.992, 8.237], [2.278, 6.777, 8.647], [6.318, 5.75, 5.308], [6.598, 4.391, 2.165], [8.208, 7.758, 9.833], [0.163, 1.394, 4.047], [8.9, 9.329, 7.844], [2.876, 8.582, 6.637], [6.378, 9.343, 8.299], [3.754, 9.683, 1.716], [7.428, 0.736, 6.723], [9.242, 6.647, 5.057], [2.816, 0.499, 6.832], [7.392, 8.841, 5.256], [10.083, 0.602, 10.215], [3.562, 4.692, 9.355], [8.526, 7.53, 1.707], [0.278, 8.715, 0.339], [7.289, 0.891, 4.238], [0.364, 6.104, 0.075], [3.01, 1.673, 2.096], [5.97, 8.418, 0.557], [2.681, 2.478, 8.35], [6.25, 2.94, 5.759], [2.023, 0.223, 0.124], [1.97, 3.108, 0.142], [1.028, 2.524, 6.356], [1.711, 3.989, 2.467], [4.491, 4.532, 3.881], [0.999, 4.567, 8.658], [4.126, 5.436, 6.949], [0.257, 6.287, 2.687], [8.043, 9.968, 0.846], [3.576, 2.908, 5.927], [1.145, 9.439, 4.839], [9.287, 9.762, 3.651], [4.11, 4.033, 1.436], [1.19, 9.74, 8.515], [4.932, 6.534, 2.281], [8.066, 2.013, 0.931], [3.778, 9.516, 8.946], [0.127, 4.423, 4.326], [1.741, 6.898, 5.007], [3.697, 8.438, 4.062], [7.816, 6.896, 7.498], [6.476, 9.244, 3.047], [4.921, 6.949, 8.964], [8.778, 2.74, 5.503], [1.235, 10.197, 2.485], [7.736, 0.852, 9.201], [9.524, 4.073, 1.936]], "Si": [[0.294, 10.38, 3.799], [3.739, 6.035, 8.457], [2.471, 2.069, 6.814], [2.267, 3.721, 9.239], [7.467, 1.857, 5.581], [7.652, 8.411, 0.667], [2.742, 3.177, 1.534], [8.871, 7.797, 8.386], [2.366, 8.373, 5.13], [7.577, 10.332, 8.003], [0.829, 6.147, 9.083], [0.265, 4.614, 2.662], [7.695, 9.881, 4.016], [8.519, 0.751, 0.053], [2.489, 0.201, 1.636], [5.08, 4.891, 2.399], [0.716, 10.026, 10.056], [2.68, 9.727, 7.807]], "Ta": [[4.879, 4.237, 5.671], [7.583, 7.013, 5.691], [4.862, 8.433, 2.537]]}}, "run_times": ["a learned potential's quench at 7 K/ps in LAMMPS, 4 melts to a run, 4 runs (399 to 401 atoms): 3,723 to 4,198 s each on 4 vCPUs (AMD EPYC).", "a learned potential's quench of 6 small cells in LAMMPS (77 atoms): 210 s on 4 vCPUs (AMD EPYC).", "r²SCAN relaxation, 6 runs (77 to 82 atoms): 37 to 86 s each on 16 vCPUs (Intel Xeon).", "r²SCAN single point, 6 runs (77 to 82 atoms): 9 to 14 s each on 16 vCPUs (Intel Xeon).", "HSE06 single point, 6 runs (77 to 82 atoms): 19 to 42 s each on 16 vCPUs (AMD EPYC, Intel Xeon)."]}